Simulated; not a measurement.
{"formula": "Ga2GeSe4", "space_group": "Cccm", "property": "elastic stiffness", "method": {"name": "r²SCAN, from the stresses under small strains with the atoms relaxed, at 0 K", "program": "dft", "known_error": "In our tests of r²SCAN on semiconductors and insulators without moments, the bulk modulus was typically 6% from the measured one (167 crystals), and the shear modulus 4%, mostly too high (57)."}, "notes": ["The remaining notes are on the crystal's structure and ground state.", "The gap in r²SCAN is typically 20 to 30% too narrow, by our tests."], "caution": "Some of these results are doubtful; see the notes after them.", "values": {"bulk_modulus_GPa": null, "shear_modulus_GPa": null, "young_modulus_GPa": null, "poisson_ratio": null, "elastically_stable": null, "elastic_constants_GPa": null, "density_g_per_cm3": 5.18}, "structure": {"cell": {"a": 6.282, "b": 10.39, "c": 10.378}, "sites": [["Ga", "8l", 0.002, 0.2659, 0], ["Ge", "4a", 0, 0, 0.25], ["Se", "8k", 0.25, 0.25, 0.1778], ["Se", "8l", 0.2253, 0.926, 0]], "relaxed_in": "r²SCAN", "starting_structure": "a guess, made by putting other elements into another crystal's structure, and relaxing or resizing it with learned potentials"}, "ground_state": {"method": "r²SCAN", "program": "dft", "energy_above_hull_meV_per_atom": 128, "magnetic_order": "none"}, "notes_on_the_results": {"notes": ["A strain of about 1% moves atoms by up to 0.72 Å, and that cell ends about 50 meV per atom below the relaxed crystal. So the crystal is unstable, or only a small barrier keeps it from a lower structure, and there are no reliable elastic constants. Atoms of the site Ge move furthest, one of them roughly along b, under the strain ε₂ = +1%, ε₅ = −1.5% (x along a and y in the plane of a and b).", "A linear fit to the stresses all the same gives, in GPa, C₁₁ = 107, C₁₂ = 19.4, C₁₃ = 20.6, C₂₂ = 53.0, C₂₃ = 14.4, C₃₃ = 73.1, C₄₄ = −5.4, C₅₅ = 4.6, C₆₆ = 27.9 (atoms relaxed under strains of about 1%, x along a and y in the plane of a and b). By those the crystal would be mechanically unstable, but such a fit can't show that it is. These numbers may be far off, and don't count as results.", "That fit includes the lower structure's stress, so its numbers aren't this crystal's."]}, "run_times": {"this_property": ["r²SCAN relaxation in a fixed cell for the elastic constants, 6 runs (14 atoms, 48 k-points): from 15 s (5 steps) to 24 s (9 steps) on 16 vCPUs (AMD EPYC), summing to 1.8 min."]}}